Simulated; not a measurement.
{"material": "P-3m1 Sb₂Te(0001) on F-43m ZnTe(111)B", "family": "metals on semiconductors and insulators", "design": {"substrate": "ZnTe", "film": "Sb2Te", "fit": 1}, "method": "One abrupt interface between two stoichiometric slabs in vacuum, at 0 K, with the film strained to the substrate. Indices are on the axes of each space group's standard setting. Each crystal was relaxed beforehand in r²SCAN+rVV10 in VASP. The learned potential PET-MAD ranked its faces and endings, and with D3 chose the arrangement, and but for magnetic metals and some other magnets set the film's thinning and inner displacements and each slab's far face, which DFT holds as they are. r²SCAN+rVV10 in our DFT code (PAW, 480 eV, dipole correction) relaxed up to 6 Å on each side of the interface, and the same atoms of each slab alone, for up to three pairs of endings. The values are those of the pair with the highest work of separation less the cost of its two cuts, which is the potential's less what the bare slabs gain in DFT. Band edges are those of the unstrained bulk crystals in HSE06, plus any spin–orbit shift from r²SCAN in VASP, lined up by the atoms' potentials in each slab's middle, and followed to the interface along any field there.", "check_against_measurements": {"summary": "The barriers were compared with published measurements on 249 pairs, whatever face was measured and with a pair's two barriers related by its measured gap, and were 0.45 eV off for electrons and 0.53 for holes (root mean square), with the largest misses on wide gaps. Their differences between two substrates under one metal beat predicting none, though for electrons only narrowly without the gaps of over 5 eV, but those between two metals on one substrate didn't: they were 0.44 eV off against 0.38, though 70% of those measured at 0.2 eV or more had the right sign. The works were compared with those of 62 pairs, mostly from liquid drops on ceramics or glass and then raised by 28% (the median by which the solid metals' calculated surface energies exceed their liquids' measured surface tensions), and were 0.76 J/m² too high on average, most of all on nitrides, SiC and diamond, and their differences were worse than predicting none (1.04 against 0.54 J/m²). The dipole is unchecked. Where two metals' barriers were calculated to differ by 0.65 eV or more, the measured difference was typically a third of that, so a ranking of metals is the calculation's, and may not hold in real contacts. The 25 electron barriers that were calculated at 0.6 eV or less, with 1.5 eV or more for holes, were 0.5 eV too low on average. About a fifth of the library was added after this comparison: most of its magnets, ordered alloys and semimetals, every crystal of over 24 atoms, and those with Pr, Nd or a noble gas. Eleven electron barriers with those metals, seven of them Cr's, were then 0.77 eV off, or 0.43 without Cr on BN, which was 2.2 eV too low. Three more were stopped unfinished.", "properties": {"electron barrier": {"bar": "missed, with an error in a change of substrate of 0.63 eV, against a bar of 0.40 and 1.31 for predicting no change", "least_change_taken_as_resolved": "0.65 eV"}, "hole barrier": {"bar": "missed, with an error in a change of substrate of 0.80 eV, against a bar of 0.40 and 1.71 for predicting no change", "least_change_taken_as_resolved": "0.8 eV"}}, "failed": {"a barrier's change between two metals on one substrate": "an error of 0.44 eV, against a bar of 0.40 and 0.38 for predicting no change", "work of separation": "an error in a change of 1.04 J/m², against a bar of 0.45 and 0.54 for predicting no change"}}, "known_limit": "Against measurements of liquid metals on crystals with a gap, this method's works of separation did worse than predicting no change. They are those of ideal, clean faces, and can be many times the measured ones, above all on diamond, SiC and nitrides. Our DFT code often warns that a k-mesh, which is shifted off Γ, lacks the crystal's symmetry. For 107 bulk crystals with that warning, the HSE06 gaps were within 0.1 eV of VASP's. Its effect on the slabs is untested.", "warnings": ["Nothing tests how far the two crystals would react in time, or whether this interface could be grown. Other faces, endings or oxygen contents can give very different values."], "caution": "Some of these results are doubtful; see the notes after them.", "substrate": {"formula": "ZnTe", "space_group": "F-43m", "lattice_lengths_A": [6.085, 6.085, 6.085], "face": "(111)B", "cells_in_the_ending": 4, "outer_planes_before_relaxing": "Zn, Te₄ at 2.6 Å", "on_the_relaxed_bare_face": "each element's outermost atom lies at a depth of 0.0 Å for Te and 0.7 Å for Zn", "hse06_gap_eV": 2.03, "r2scan_rvv10_gap_without_spin_orbit_coupling_eV": 1.83, "spin_orbit_coupling_included": true, "bare_ionisation_energy_eV": 5.72, "bare_electron_affinity_eV": 3.69}, "film": {"formula": "Sb2Te", "space_group": "P-3m1", "lattice_lengths_A": [4.316, 4.316, 17.768], "face": "(0001)", "cells_in_the_ending": 1, "outer_planes_before_relaxing": "Sb, Sb at 1.5 Å", "on_the_relaxed_bare_face": "each element's outermost atom lies at a depth of 0.0 Å for Sb and 8.0 Å for Te", "note": "The lattice lengths are the unstrained crystal's, and the bare levels the strained film's.", "bare_work_function_eV": 4.3}, "fit": "4 cells of Sb₂Te(0001) on 4 of ZnTe(111)B, with [2-1-10] along [10-1], in 64.1 Å² and 92 atoms; the film is strained by −0.3% and −0.3% in the plane and +0.7% along its normal", "values": {"electron_barrier_eV": 1.3, "hole_barrier_eV": 0.73, "work_of_separation_J_per_m2": 0.45, "shortest_distance_across_A": 2.55, "interface_dipole_eV": -0.69}, "standard_errors": {"electron_barrier_eV": 0.07, "hole_barrier_eV": 0.07, "interface_dipole_eV": 0.07}, "definitions": {"electron_barrier_eV": "The substrate's conduction edge less the Fermi level.", "hole_barrier_eV": "The Fermi level less the substrate's valence edge.", "work_of_separation_J_per_m2": "The energy to part the interface into two relaxed slabs, with the film still strained.", "shortest_distance_across_A": "The shortest distance between an atom of the substrate and one of the film.", "interface_dipole_eV": "How far joining raises the film's levels against the substrate's, from where a common vacuum level puts them.", "standard_errors": "Rough allowances for tied endings, a field in a slab, charge in r²SCAN's bands or a semimetal's gap on the k-mesh. They aren't statistical, and leave out the method's own error."}, "search": ["the learned potential PET-MAD, with D3's dispersion, relaxed 64 placings of 4 pairs of endings, and has a work of separation of 0.53 J/m² for this one", "ZnTe(111)B is made neutral by a partly filled outer plane, and ends, before relaxing and in 4 cells of its face, in Zn, Te₄ at 2.6 Å", "Sb₂Te ends, before relaxing and in one cell of its face, in Sb, Sb at 1.5 Å"], "other_endings": ["in the same DFT with Sb₂Te ending in Te, Sb at 1.7 Å, which ranks 0.07 J/m² behind: electron barrier 2.03 eV, hole barrier 0.01 eV, dipole −1.35 eV and work of separation 0.38 J/m², with a bare work function of 4.37 eV for Sb₂Te and Te–Zn nearest across (its joined cell's furthest atom, of Zn, moved 0.56 Å; less sure, for charge in r²SCAN's own bands and a rearranged bare slab)", "in the same DFT with ZnTe ending in Te₃, Zn₄ at 0.9 Å, which ranks 0.46 J/m² behind: electron barrier 0.52 eV, hole barrier 1.51 eV, dipole +0.01 eV and work of separation 0.26 J/m², with a bare ionisation energy of 5.81 eV for ZnTe and Sb–Te nearest across (its joined cell's furthest atom, of Zn, moved 0.56 Å; less sure, for a field in a slab and states deep in a bare slab's gap)"], "bonding": "shortest distance across 2.55 Å (Sb–Zn, the film's atom first); contacts within 1.17 times their covalent radii and 0.7 Å of both atoms' shortest: Sb–Zn 1.6 per nm² at 2.55 Å", "structure": {"cell_A": [[8.606, 0.0, 0.0], [-4.303, 7.453, 0.0], [0.0, 0.0, 53.76]], "symbols": "Zn Zn Zn Te Te Te Te Zn Zn Zn Zn Te Te Te Te Zn Zn Zn Zn Te Te Te Te Zn Zn Zn Zn Te Te Te Te Zn Zn Zn Zn Te Te Te Te Zn Zn Zn Zn Te Te Te Te Zn Zn Zn Zn Te Te Te Te Zn Te Sb Te Sb Te Sb Sb Sb Sb Te Sb Te Sb Te Sb Sb Sb Sb Te Sb Te Sb Te Sb Sb Sb Sb Te Sb Te Sb Te Sb Sb Sb Sb", "substrate_atoms": 56, "positions_from_the_learned_potential_A": [[2.31, 6.12, 7.11], [4.3, 2.67, 7.11], [-2.31, 6.13, 7.11], [-1.95, 3.61, 7.14], [-0.0, 0.24, 7.14], [1.94, 3.61, 7.14], [4.31, 0.0, 7.2], [0.0, 0.01, 9.79], [-2.14, 3.73, 9.78], [4.3, 0.0, 9.87], [2.14, 3.73, 9.78], [0.0, 4.97, 10.71], [2.15, 1.25, 10.71], [4.3, 4.97, 10.68], [6.46, 1.25, 10.71], [2.15, 1.24, 13.34], [-0.0, 4.97, 13.34], [6.45, 1.24, 13.34], [4.3, 4.97, 13.34], [2.15, 6.21, 14.21], [4.3, 2.48, 14.21], [-2.15, 6.21, 14.21], [0.0, 2.48, 14.21], [4.3, 2.48, 16.85], [2.15, 6.21, 16.85], [0.0, 2.48, 16.85], [-2.15, 6.21, 16.85], [-0.0, 0.0, 17.73], [-2.15, 3.73, 17.73], [4.3, 0.0, 17.73], [2.15, 3.73, 17.73], [-2.15, 3.73, 20.36], [-0.0, 0.0, 20.36], [2.15, 3.73, 20.36], [4.3, 0.0, 20.36], [2.15, 1.24, 21.24], [-0.0, 4.97, 21.24], [6.45, 1.24, 21.24], [4.3, 4.97, 21.24], [-0.0, 4.97, 23.88], [2.15, 1.24, 23.88], [4.3, 4.97, 23.88], [6.45, 1.24, 23.88], [4.3, 2.49, 24.75], [2.15, 6.21, 24.74], [-0.0, 2.48, 24.74], [-2.15, 6.21, 24.74], [2.24, 6.26, 27.36], [4.38, 2.55, 27.35], [-2.24, 6.26, 27.37], [0.0, 2.37, 27.37], [-2.11, 3.74, 28.38], [4.3, 7.44, 28.45], [2.16, 3.71, 28.31], [4.3, 0.03, 28.29], [0.08, 5.04, 29.28], [4.31, 7.44, 46.65], [2.16, 6.2, 44.97], [6.46, 1.23, 43.0], [4.31, 7.44, 41.07], [2.16, 6.19, 39.38], [6.46, 1.23, 36.8], [-4.29, 7.44, 35.29], [2.27, 6.26, 33.0], [6.46, 1.23, 31.35], [0.01, 7.44, 46.65], [-2.14, 6.2, 44.97], [2.16, 1.23, 43.0], [0.01, 7.44, 41.07], [-2.14, 6.19, 39.38], [2.16, 1.23, 36.8], [0.01, 7.45, 35.27], [-2.25, 6.26, 32.98], [2.17, 1.23, 31.34], [6.46, 3.71, 46.65], [4.32, 2.47, 44.97], [4.31, 4.95, 43.0], [6.46, 3.71, 41.07], [4.31, 2.47, 39.38], [4.31, 4.95, 36.8], [6.46, 3.71, 35.27], [4.31, 2.47, 32.89], [4.31, 4.95, 31.35], [2.16, 3.71, 46.65], [0.01, 2.47, 44.97], [0.01, 4.95, 43.0], [2.16, 3.71, 41.07], [0.01, 2.47, 39.38], [0.01, 4.95, 36.8], [2.17, 3.71, 35.27], [0.01, 2.34, 32.98], [0.02, 4.96, 31.83]], "relaxed_positions_A": [[2.31, 6.12, 7.11], [4.3, 2.67, 7.11], [-2.31, 6.13, 7.11], [-1.95, 3.61, 7.14], [-0.0, 0.24, 7.14], [1.94, 3.61, 7.14], [4.31, 0.0, 7.2], [0.0, 0.01, 9.79], [-2.14, 3.73, 9.78], [4.3, 0.0, 9.87], [2.14, 3.73, 9.78], [0.0, 4.97, 10.71], [2.15, 1.25, 10.71], [4.3, 4.97, 10.68], [6.46, 1.25, 10.71], [2.15, 1.24, 13.34], [0.0, 4.97, 13.34], [6.45, 1.24, 13.34], [4.3, 4.97, 13.34], [2.15, 6.21, 14.21], [4.3, 2.48, 14.21], [-2.15, 6.21, 14.21], [0.0, 2.48, 14.21], [4.3, 2.48, 16.85], [2.15, 6.21, 16.85], [0.0, 2.48, 16.85], [-2.15, 6.21, 16.85], [0.0, 0.0, 17.73], [-2.15, 3.73, 17.73], [4.3, 0.0, 17.73], [2.15, 3.73, 17.73], [-2.15, 3.73, 20.36], [0.0, 0.0, 20.36], [2.15, 3.73, 20.36], [4.3, 0.0, 20.36], [2.15, 1.24, 21.24], [0.0, 4.97, 21.24], [6.45, 1.24, 21.24], [4.3, 4.97, 21.24], [0.0, 4.97, 23.88], [2.15, 1.24, 23.88], [4.3, 4.97, 23.88], [6.45, 1.24, 23.88], [4.31, 2.48, 24.76], [2.16, 6.21, 24.73], [0.0, 2.48, 24.73], [-2.15, 6.21, 24.73], [2.25, 6.26, 27.35], [4.35, 2.53, 27.36], [-2.23, 6.26, 27.36], [0.0, 2.37, 27.36], [-2.11, 3.74, 28.35], [4.31, 7.44, 28.45], [2.15, 3.72, 28.3], [4.31, 0.02, 28.3], [0.06, 5.02, 29.3], [4.27, 7.47, 46.72], [2.13, 6.23, 45.04], [6.43, 1.26, 43.07], [4.27, 7.47, 41.15], [2.12, 6.22, 39.45], [6.42, 1.26, 36.87], [-4.32, 7.46, 35.37], [2.29, 6.27, 33.01], [6.47, 1.22, 31.37], [-0.03, 7.47, 46.72], [-2.18, 6.23, 45.04], [2.12, 1.26, 43.07], [-0.03, 7.47, 41.15], [-2.18, 6.22, 39.45], [2.12, 1.26, 36.87], [-0.02, 7.46, 35.33], [-2.25, 6.26, 33.0], [2.18, 1.23, 31.37], [6.42, 3.74, 46.72], [4.28, 2.5, 45.04], [4.27, 4.98, 43.07], [6.42, 3.74, 41.15], [4.27, 2.5, 39.45], [4.27, 4.98, 36.87], [6.43, 3.74, 35.33], [4.32, 2.47, 32.93], [4.32, 4.94, 31.37], [2.12, 3.74, 46.72], [-0.02, 2.5, 45.04], [-0.03, 4.98, 43.07], [2.12, 3.74, 41.15], [-0.03, 2.5, 39.45], [-0.03, 4.98, 36.87], [2.14, 3.73, 35.33], [0.01, 2.33, 33.0], [0.03, 4.95, 31.84]], "largest_force_eV_per_A": 0.05}, "notes_on_the_results": {"warnings": ["ZnTe's bare levels, and so the dipole, are those of its partly filled plane, and may be far from a real surface's. So may the line-up, where the crystals hardly bond.", "Sb₂Te has few states at its Fermi level, which its faces, strain or doping can therefore move, and it's calculated without spin–orbit coupling. On this k-mesh its slab shows a gap of 0.14 eV, within which that level is unsure, and the standard errors allow half of it.", "The joined cell has rearranged, moving an atom of Zn in ZnTe by 2.9 Å, and another search could end elsewhere.", "Alone, the slab of ZnTe has rearranged, moving an atom of Zn by 3.9 Å. Its bare levels are that slab's, and the work is measured against it."]}, "run_times": ["structure search with the learned potential PET-MAD and D3 (92 atoms): 179 s on 16 vCPUs (Intel Xeon).", "r²SCAN+rVV10 potentials and edges of a bulk crystal in our DFT code (2 atoms): 4 s on 16 vCPUs (AMD EPYC).", "HSE06 band edges of a bulk crystal in our DFT code (2 atoms): 26 s on 16 vCPUs (Intel Xeon).", "r²SCAN+rVV10 relaxation of a slab in our DFT code, 7 runs (36 to 92 atoms): 41 to 274 s each on 16 vCPUs (AMD EPYC, Intel Xeon).", "r²SCAN+rVV10 single point of a slab in our DFT code, 3 runs (92 atoms): 317 to 504 s each on 60 vCPUs (Intel Xeon).", "r²SCAN+rVV10 single point of a slab in our DFT code, 4 runs (36 to 56 atoms): 112 to 465 s each on 16 vCPUs (Intel Xeon)."]}